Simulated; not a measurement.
{"material": "Pm-3m SmRh(110) on Fm-3m RbH(110)", "family": "metals on semiconductors and insulators", "design": {"substrate": "RbH", "film": "SmRh", "fit": 1}, "method": "One abrupt interface between two stoichiometric slabs in vacuum, at 0 K, with the film strained to the substrate. Indices are on the axes of each space group's standard setting. Each crystal was relaxed beforehand in r²SCAN+rVV10 in VASP. The learned potential PET-MAD ranked its faces and endings, and with D3 chose the arrangement, and but for magnetic metals and some other magnets set the film's thinning and inner displacements and each slab's far face, which DFT holds as they are. r²SCAN+rVV10 in our DFT code (PAW, 480 eV, dipole correction) relaxed up to 6 Å on each side of the interface, and the same atoms of each slab alone, for up to three pairs of endings. The values are those of the pair with the highest work of separation less the cost of its two cuts, which is the potential's less what the bare slabs gain in DFT. Band edges are those of the unstrained bulk crystals in HSE06, plus any spin–orbit shift from r²SCAN in VASP, lined up by the atoms' potentials in each slab's middle, and followed to the interface along any field there.", "check_against_measurements": {"summary": "The barriers were compared with published measurements on 249 pairs, whatever face was measured and with a pair's two barriers related by its measured gap, and were 0.45 eV off for electrons and 0.53 for holes (root mean square), with the largest misses on wide gaps. Their differences between two substrates under one metal beat predicting none, though for electrons only narrowly without the gaps of over 5 eV, but those between two metals on one substrate didn't: they were 0.44 eV off against 0.38, though 70% of those measured at 0.2 eV or more had the right sign. The works were compared with those of 62 pairs, mostly from liquid drops on ceramics or glass and then raised by 28% (the median by which the solid metals' calculated surface energies exceed their liquids' measured surface tensions), and were 0.76 J/m² too high on average, most of all on nitrides, SiC and diamond, and their differences were worse than predicting none (1.04 against 0.54 J/m²). The dipole is unchecked. Where two metals' barriers were calculated to differ by 0.65 eV or more, the measured difference was typically a third of that, so a ranking of metals is the calculation's, and may not hold in real contacts. The 25 electron barriers that were calculated at 0.6 eV or less, with 1.5 eV or more for holes, were 0.5 eV too low on average. About a fifth of the library was added after this comparison: most of its magnets, ordered alloys and semimetals, every crystal of over 24 atoms, and those with Pr, Nd or a noble gas. Eleven electron barriers with those metals, seven of them Cr's, were then 0.77 eV off, or 0.43 without Cr on BN, which was 2.2 eV too low. Three more were stopped unfinished.", "properties": {"electron barrier": {"bar": "missed, with an error in a change of substrate of 0.63 eV, against a bar of 0.40 and 1.31 for predicting no change", "least_change_taken_as_resolved": "0.65 eV"}, "hole barrier": {"bar": "missed, with an error in a change of substrate of 0.80 eV, against a bar of 0.40 and 1.71 for predicting no change", "least_change_taken_as_resolved": "0.8 eV"}}, "failed": {"a barrier's change between two metals on one substrate": "an error of 0.44 eV, against a bar of 0.40 and 0.38 for predicting no change", "work of separation": "an error in a change of 1.04 J/m², against a bar of 0.45 and 0.54 for predicting no change"}}, "warnings": ["The 4f electrons of Sm are held in the core, as for a trivalent atom, by pslibrary's PAW files with an added f projector that was set by agreement with VASP.", "Nothing tests how far the two crystals would react in time, or whether this interface could be grown. Other faces, endings or oxygen contents can give very different values."], "caution": "Some of these results are doubtful; see the notes after them.", "substrate": {"formula": "RbH", "space_group": "Fm-3m", "lattice_lengths_A": [5.961, 5.961, 5.961], "face": "(110)", "cells_in_the_ending": 1, "outer_planes_before_relaxing": "RbH, RbH at 2.1 Å", "on_the_relaxed_bare_face": "each element's outermost atom lies at a depth of 0.0 Å for Rb and 0.2 Å for H", "hse06_gap_eV": 3.9, "r2scan_rvv10_gap_without_spin_orbit_coupling_eV": 3.24, "spin_orbit_coupling_included": true, "bare_ionisation_energy_eV": 3.93, "bare_electron_affinity_eV": 0.02}, "film": {"formula": "SmRh", "space_group": "Pm-3m", "lattice_lengths_A": [3.468, 3.468, 3.468], "face": "(110)", "cells_in_the_ending": 1, "outer_planes_before_relaxing": "SmRh, SmRh at 2.5 Å", "on_the_relaxed_bare_face": "each element's outermost atom lies at a depth of 0.0 Å for Sm and 0.3 Å for Rh", "note": "The lattice lengths are the unstrained crystal's, and the bare levels the strained film's.", "bare_work_function_eV": 3.47}, "fit": "3 cells of SmRh(110) on 2 of RbH(110), with [1-11] along [001], in 50.2 Å² and 66 atoms; the film is strained by −0.8% and −0.8% in the plane and +0.9% along its normal", "values": {"electron_barrier_eV": 0.62, "hole_barrier_eV": 3.28, "work_of_separation_J_per_m2": 0.87, "shortest_distance_across_A": 1.72, "interface_dipole_eV": 2.83}, "standard_errors": {}, "definitions": {"electron_barrier_eV": "The substrate's conduction edge less the Fermi level.", "hole_barrier_eV": "The Fermi level less the substrate's valence edge.", "work_of_separation_J_per_m2": "The energy to part the interface into two relaxed slabs, with the film still strained.", "shortest_distance_across_A": "The shortest distance between an atom of the substrate and one of the film.", "interface_dipole_eV": "How far joining raises the film's levels against the substrate's, from where a common vacuum level puts them."}, "search": ["the learned potential PET-MAD, with D3's dispersion, relaxed 32 placings, and has a work of separation of 1.02 J/m² for this one", "RbH ends, before relaxing and in one cell of its face, in RbH, RbH at 2.1 Å", "SmRh ends, before relaxing and in one cell of its face, in SmRh, SmRh at 2.5 Å", "the potential has no spin, and was given Y in place of Sm"], "other_endings": [], "bonding": "shortest distance across 1.72 Å (Rh–H, the film's atom first); contacts within 1.17 times their covalent radii and 0.7 Å of both atoms' shortest: Rh–H 4.0 per nm² at 1.72 Å, Rh–Rb 4.0 per nm² at 3.57–3.60 Å", "structure": {"cell_A": [[0.0, 5.961, 0.0], [-8.43, 0.0, 0.0], [0.0, 0.0, 43.2]], "symbols": "Rb H Rb H Rb H Rb H Rb H Rb H Rb H Rb H Rb H Rb H Rb H Rb H Rb H Rb H Rb H Rb H Rb H Rb H Sm Rh Sm Rh Sm Rh Sm Rh Sm Rh Sm Rh Sm Rh Sm Rh Sm Rh Sm Rh Sm Rh Sm Rh Sm Rh Sm Rh Sm Rh", "substrate_atoms": 36, "positions_from_the_learned_potential_A": [[-4.22, 5.96, 7.23], [-4.21, 2.98, 7.4], [-2.1, 2.99, 9.32], [-2.11, 5.96, 9.21], [-4.23, 5.96, 11.4], [-4.22, 2.98, 11.48], [-2.11, 2.98, 13.52], [-2.11, 0.0, 13.52], [-4.21, 0.0, 15.63], [-4.21, 2.98, 15.63], [-2.11, 2.98, 17.73], [-2.11, 5.96, 17.73], [-4.12, 0.05, 19.7], [-4.11, 3.04, 20.11], [-2.07, 2.91, 22.43], [-2.07, 5.91, 21.93], [-4.4, 5.48, 23.52], [-4.18, 2.99, 25.19], [-0.0, 5.96, 7.23], [-8.43, 2.98, 7.4], [-6.31, 2.99, 9.32], [-6.33, 5.96, 9.21], [-0.02, 5.96, 11.4], [-0.0, 2.98, 11.48], [-6.32, 2.98, 13.52], [-6.32, 0.0, 13.52], [0.0, 0.0, 15.63], [0.0, 2.98, 15.63], [-6.32, 2.98, 17.73], [-6.32, 5.96, 17.73], [-0.08, 5.89, 19.69], [-0.12, 2.89, 20.05], [-6.36, 2.97, 21.71], [-6.31, 5.96, 21.57], [-8.18, 0.33, 23.57], [-0.09, 2.8, 25.18], [-0.72, 4.88, 35.97], [-0.73, 1.9, 35.73], [-7.75, 0.91, 33.55], [-2.13, 5.87, 33.63], [-0.72, 4.88, 31.18], [-0.72, 1.9, 31.18], [-7.73, 0.89, 28.8], [-2.13, 5.88, 28.72], [-0.76, 4.79, 26.47], [-0.74, 1.84, 26.52], [-3.53, 0.91, 35.97], [-3.54, 3.88, 35.73], [-2.13, 2.89, 33.55], [-4.94, 1.9, 33.63], [-3.53, 0.91, 31.18], [-3.53, 3.89, 31.18], [-2.13, 2.9, 28.85], [-4.94, 1.93, 28.77], [-3.51, 1.01, 26.47], [-3.53, 3.96, 26.53], [-6.34, 2.9, 35.97], [-6.35, 5.87, 35.73], [-4.94, 4.88, 33.55], [-7.75, 3.89, 33.63], [-6.34, 2.89, 31.18], [-6.34, 5.87, 31.18], [-4.96, 4.89, 28.8], [-7.76, 3.86, 28.76], [-6.34, 2.9, 26.35], [-6.34, 5.88, 26.58]], "relaxed_positions_A": [[-4.22, 5.96, 7.23], [-4.21, 2.98, 7.4], [-2.1, 2.99, 9.32], [-2.11, 5.96, 9.21], [-4.23, 5.96, 11.4], [-4.22, 2.98, 11.48], [-2.11, 2.98, 13.52], [-2.11, 0.0, 13.52], [-4.21, 0.0, 15.63], [-4.21, 2.98, 15.63], [-2.11, 2.98, 17.73], [-2.11, 5.96, 17.73], [-4.1, 0.04, 19.75], [-4.13, 3.03, 19.91], [-2.11, 2.93, 22.48], [-2.1, 5.92, 21.88], [-4.49, 5.42, 23.54], [-4.08, 3.16, 25.28], [-0.0, 5.96, 7.23], [-8.43, 2.98, 7.4], [-6.31, 2.99, 9.32], [-6.33, 5.96, 9.21], [-0.02, 5.96, 11.4], [-0.0, 2.98, 11.48], [-6.32, 2.98, 13.52], [-6.32, 0.0, 13.52], [0.0, 0.0, 15.63], [0.0, 2.98, 15.63], [-6.32, 2.98, 17.73], [-6.32, 5.96, 17.73], [-0.11, 5.89, 19.74], [-0.09, 2.9, 19.89], [-6.33, 2.95, 21.61], [-6.32, 5.93, 21.46], [-8.15, 0.43, 23.56], [-0.17, 2.66, 25.28], [-0.72, 4.89, 36.17], [-0.72, 1.91, 35.93], [-7.75, 0.92, 33.74], [-2.13, 5.88, 33.83], [-0.72, 4.89, 31.38], [-0.72, 1.91, 31.38], [-7.72, 0.9, 28.91], [-2.13, 5.88, 28.83], [-0.75, 4.78, 26.47], [-0.79, 1.75, 26.61], [-3.53, 0.92, 36.17], [-3.53, 3.89, 35.93], [-2.13, 2.9, 33.74], [-4.94, 1.91, 33.83], [-3.53, 0.92, 31.38], [-3.53, 3.9, 31.38], [-2.13, 2.9, 28.97], [-4.94, 1.94, 28.85], [-3.51, 1.04, 26.48], [-3.47, 4.06, 26.61], [-6.34, 2.91, 36.17], [-6.34, 5.88, 35.93], [-4.94, 4.89, 33.74], [-7.75, 3.9, 33.83], [-6.34, 2.9, 31.38], [-6.34, 5.88, 31.38], [-4.96, 4.91, 28.91], [-7.74, 3.87, 28.85], [-6.34, 2.91, 26.36], [-6.34, 5.89, 26.59]], "largest_force_eV_per_A": 0.033}, "notes_on_the_results": {"known_limit": "Against measurements of liquid metals on crystals with a gap, this method's works of separation did worse than predicting no change. They are those of ideal, clean faces, and can be many times the measured ones, above all on diamond, SiC and nitrides. Where our DFT code holds a lanthanide's 4f shell in the core, it uses pslibrary's PAW files with an added f projector. That projector was set by agreement with VASP, so a repeat in VASP isn't wholly independent. Our DFT code often warns that a k-mesh, which is shifted off Γ, lacks the crystal's symmetry. For 107 bulk crystals with that warning, the HSE06 gaps were within 0.1 eV of VASP's. Its effect on the slabs is untested. ", "warnings": ["The joined cell has rearranged, moving an atom of H in RbH by 1.3 Å, and another search could end elsewhere.", "The crystals have begun to react or mix, and the values include that. These atoms have lost at least half of their shortest bonds to their own crystal, and are bonded to the other: 2 H of RbH (from Rb to Rh)."]}, "run_times": ["structure search with the learned potential PET-MAD and D3 (66 atoms): 101 s on 16 vCPUs (AMD EPYC).", "r²SCAN+rVV10 potentials and edges of a bulk crystal in our DFT code (2 atoms): 5 s on 16 vCPUs (AMD EPYC).", "HSE06 band edges of a bulk crystal in our DFT code (2 atoms): 5 s on 16 vCPUs (AMD EPYC).", "r²SCAN+rVV10 relaxation of a slab in our DFT code (66 atoms): 748 s on 16 vCPUs (Intel Xeon).", "r²SCAN+rVV10 single point of a slab in our DFT code, 3 runs (30 to 66 atoms): 29 to 113 s each on 16 vCPUs (AMD EPYC, Intel Xeon).", "r²SCAN+rVV10 relaxation of a slab in our DFT code, 2 runs (30 to 36 atoms): 34 to 49 s each on 16 vCPUs (Intel Xeon)."]}